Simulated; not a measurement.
{"material": "Cmcm La₃TaO₇(110) on Fm-3m Li₂Te(111)", "family": "junctions of semiconductors and insulators", "design": {"substrate": "Li2Te", "film": "La3TaO7", "fit": 1}, "method": "One abrupt interface between two stoichiometric slabs in vacuum, at 0 K, with the film strained to the substrate. Indices are on the axes of each space group's standard setting. Each crystal was relaxed beforehand in r²SCAN+rVV10 in VASP. The learned potential PET-MAD ranked its faces and endings, and with D3 chose the arrangement, and but for magnetic metals and some other magnets set the film's thinning and inner displacements and each slab's far face, which DFT holds as they are. r²SCAN+rVV10 in our DFT code (PAW, 480 eV, dipole correction) relaxed up to 6 Å on each side of the interface, and the same atoms of each slab alone, for up to three pairs of endings. The values are those of the pair with the highest work of separation less the cost of its two cuts, which is the potential's less what the bare slabs gain in DFT. Band edges are those of the unstrained bulk crystals in HSE06, plus any spin–orbit shift from r²SCAN in VASP, lined up by the atoms' potentials in each slab's middle, and followed to the interface along any field there.", "check_against_measurements": {"summary": "The valence offsets were compared with published measurements on 103 pairs, whatever face was measured, and the conduction offsets on 40, many of them derived from measured gaps. They were 0.91 and 0.93 eV off (root mean square). Half of the valence offsets were within 0.38 eV, but 19 missed by over 1 eV, and the worst by 3.9 eV. Sorted afterwards, those with a face that is said to be made neutral by a partly filled plane, or with a warning of a field, did no better than predicting no change, and those with a gap of over 6 eV were about 1.2 eV off. The work and the dipole are unchecked. About a fifth of the library was added after this comparison: most of its magnets, ordered alloys and semimetals, every crystal of over 24 atoms, and those with Pr, Nd or a noble gas.", "properties": {"valence offset": {"bar": "missed, with a mean error in a change of 0.92 eV, against a bar of 0.35 and 1.76 for predicting no change", "least_change_taken_as_resolved": "0.95 eV"}, "conduction offset": {"bar": "missed, with a mean error in a change of 0.70 eV, against a bar of 0.35 and 1.42 for predicting no change", "least_change_taken_as_resolved": "0.95 eV"}}}, "warnings": ["Nothing tests whether the two crystals would react, or whether this interface could be grown. Other faces, endings or oxygen contents can give very different values."], "caution": "Some of these results are doubtful; see the notes after them.", "substrate": {"formula": "Li2Te", "space_group": "Fm-3m", "lattice_lengths_A": [6.484, 6.484, 6.484], "face": "(111)", "cells_in_the_ending": 1, "outer_planes_before_relaxing": "Li, Te at 0.9 Å, Li at 1.9 Å", "hse06_gap_eV": 2.92, "r2scan_rvv10_gap_without_spin_orbit_coupling_eV": 2.86, "spin_orbit_coupling_included": true, "bare_ionisation_energy_eV": 4.59, "bare_electron_affinity_eV": 1.67}, "film": {"formula": "La3TaO7", "space_group": "Cmcm", "lattice_lengths_A": [11.17, 7.529, 7.749], "face": "(110)", "cells_in_the_ending": 1, "outer_planes_before_relaxing": "La, LaO at 0.6 Å, O₃ at 1.1 Å, LaO₃ at 2.8 Å", "note": "The lattice lengths are the unstrained crystal's, and the bare levels the strained film's.", "hse06_gap_eV": 4.93, "r2scan_rvv10_gap_without_spin_orbit_coupling_eV": 3.94, "spin_orbit_coupling_included": true, "bare_ionisation_energy_eV": 4.94, "bare_electron_affinity_eV": 0.01}, "fit": "2 cells of La₃TaO₇(110) on 6 of Li₂Te(111), with [001] along [1-21], in 109.2 Å² and 222 atoms; the film is strained by +2.5% and +2.1% in the plane and −1.7% along its normal", "values": {"valence_offset_eV": -1.63, "conduction_offset_eV": 0.38, "work_of_separation_J_per_m2": 1.13, "shortest_distance_across_A": 1.85, "interface_dipole_eV": -1.28, "alignment": "straddling (type I), with the lower conduction edge in Li₂Te and the higher valence edge in Li₂Te"}, "standard_errors": {}, "definitions": {"valence_offset_eV": "The film's valence edge less the substrate's.", "conduction_offset_eV": "The film's conduction edge less the substrate's.", "work_of_separation_J_per_m2": "The energy to part the interface into two relaxed slabs, with the film still strained.", "shortest_distance_across_A": "The shortest distance between an atom of the substrate and one of the film.", "interface_dipole_eV": "How far joining raises the film's levels against the substrate's, from where a common vacuum level puts them."}, "search": ["the learned potential PET-MAD, with D3's dispersion, relaxed 48 placings of 3 pairs of endings, and has a work of separation of 1.15 J/m² for this one", "Li₂Te ends, before relaxing and in one cell of its face, in Li, Te at 0.9 Å, Li at 1.9 Å", "La₃TaO₇ ends, before relaxing and in one cell of its face, in La, LaO at 0.6 Å, O₃ at 1.1 Å, LaO₃ at 2.8 Å"], "other_endings": ["in the same DFT with La₃TaO₇ ending in O, La at 0.7 Å, La at 1.1 Å, O₃ at 1.8 Å, which ranks 0.56 J/m² behind: valence offset −0.90 eV, conduction offset +1.11 eV, dipole +0.22 eV and work of separation 0.52 J/m² (its joined cell's furthest atom, of Li, moved 0.79 Å)"], "bonding": "shortest distance across 1.85 Å (O–Li, the film's atom first); contacts within 1.17 times their covalent radii and 0.7 Å of both atoms' shortest: O–Li 7.3 per nm² at 1.85–2.18 Å, La–Te 6.4 per nm² at 3.18–3.80 Å, La–Li 3.7 per nm² at 3.51–3.82 Å", "structure": {"cell_A": [[0.0, 7.941, 0.0], [-13.755, 0.0, 0.0], [0.0, 0.0, 50.4]], "symbols": "Li Te Li Li Te Li Li Te Li Li Te Li Li Te Li Li Te Li Li Te Li Li Te Li Li Te Li Li Te Li Li Te Li Li Te Li Li Te Li Li Te Li Li Te Li Li Te Li Li Te Li Li Te Li Li Te Li Li Te Li Li Te Li Li Te Li Li Te Li Li Te Li Li Te Li Li Te Li Li Te Li Li Te Li Li Te Li Li Te Li La La O O O O O O O La Ta Ta La O O O O O O O La La La La O O O O O O O La Ta Ta La O O O O O O O La La La La O O O O O O O La Ta Ta La O O O O O O O La La La La O O O O O O O La Ta Ta La O O O O O O O La La La La O O O O O O O La Ta Ta La O O O O O O O La La La La O O O O O O O La Ta Ta La O O O O O O O La La", "substrate_atoms": 90, "positions_from_the_learned_potential_A": [[-6.87, 1.33, 7.28], [-9.16, 2.65, 7.95], [-11.45, 3.98, 8.91], [-9.17, 2.65, 10.76], [-11.46, 3.97, 11.69], [-6.88, 1.32, 12.63], [-11.46, 3.97, 14.5], [-6.88, 1.32, 15.44], [-9.17, 2.65, 16.37], [-6.88, 1.32, 18.25], [-9.17, 2.67, 19.11], [-11.42, 3.95, 20.07], [-9.18, 2.84, 21.92], [-9.09, 0.27, 22.73], [-7.02, 1.58, 24.81], [-9.16, 5.3, 7.28], [-11.46, 6.62, 7.95], [-13.75, 0.0, 8.91], [-11.46, 6.62, 10.76], [0.0, 7.94, 11.69], [-9.17, 5.29, 12.63], [0.0, 7.94, 14.5], [-9.17, 5.29, 15.44], [-11.46, 6.62, 16.37], [-9.17, 5.29, 18.25], [-11.49, 6.62, 19.19], [-13.74, 0.07, 20.1], [-11.27, 6.76, 21.97], [-11.5, 4.06, 22.82], [-11.26, 1.44, 24.03], [-2.29, 1.33, 7.28], [-4.58, 2.65, 7.95], [-6.87, 3.98, 8.91], [-4.59, 2.65, 10.76], [-6.88, 3.97, 11.69], [-2.29, 1.32, 12.63], [-6.88, 3.97, 14.5], [-2.29, 1.32, 15.44], [-4.58, 2.65, 16.37], [-2.29, 1.32, 18.25], [-4.55, 2.63, 19.22], [-6.86, 3.93, 20.02], [-4.41, 2.36, 22.18], [-4.81, 7.73, 22.87], [-2.32, 2.34, 25.99], [-4.58, 5.3, 7.28], [-6.87, 6.62, 7.95], [-9.16, 0.0, 8.91], [-6.88, 6.62, 10.76], [-9.17, 7.94, 11.69], [-4.58, 5.29, 12.63], [-9.17, 7.94, 14.5], [-4.58, 5.29, 15.44], [-6.88, 6.62, 16.37], [-4.58, 5.29, 18.25], [-6.9, 6.59, 19.13], [-9.15, 0.06, 20.03], [-7.1, 6.54, 21.95], [-6.78, 3.81, 22.75], [-4.53, 5.17, 22.37], [-11.46, 1.33, 7.28], [-13.75, 2.65, 7.95], [-2.29, 3.98, 8.91], [-0.0, 2.65, 10.76], [-2.29, 3.97, 11.69], [-11.46, 1.32, 12.63], [-2.29, 3.97, 14.5], [-11.46, 1.32, 15.44], [0.0, 2.65, 16.37], [-11.46, 1.32, 18.25], [-0.01, 2.68, 19.21], [-2.31, 3.94, 20.16], [-0.02, 2.49, 22.07], [-13.74, 7.84, 22.88], [-13.34, 0.64, 25.58], [-13.75, 5.3, 7.28], [-2.29, 6.62, 7.95], [-4.58, 0.0, 8.91], [-2.29, 6.62, 10.76], [-4.58, 7.94, 11.69], [-0.0, 5.29, 12.63], [-4.58, 7.94, 14.5], [0.0, 5.29, 15.44], [-2.29, 6.62, 16.37], [0.0, 5.29, 18.25], [-2.28, 6.61, 19.19], [-4.68, 7.92, 20.12], [-2.36, 6.96, 21.9], [-2.13, 4.1, 23.0], [-13.72, 5.32, 21.72], [-3.66, 3.08, 43.12], [-7.05, 0.69, 42.5], [-9.28, 4.68, 42.82], [-9.25, 1.25, 42.63], [-5.79, 6.75, 42.27], [-5.92, 2.72, 42.36], [-5.34, 0.84, 40.53], [-3.74, 6.5, 40.2], [-3.8, 3.16, 40.69], [-8.71, 4.95, 40.67], [-5.76, 2.84, 40.35], [-5.62, 6.76, 40.38], [-2.78, 0.86, 40.29], [-7.7, 7.27, 40.45], [-7.68, 2.52, 40.18], [-6.07, 4.81, 40.13], [-5.72, 6.99, 38.38], [-5.48, 2.67, 38.43], [-9.01, 4.81, 38.32], [-9.28, 0.88, 37.99], [-4.51, 4.86, 37.78], [-7.94, 2.87, 37.35], [-7.94, 6.84, 37.35], [-4.5, 0.88, 36.92], [-6.61, 4.86, 36.72], [-6.81, 0.89, 36.43], [-3.55, 6.61, 36.23], [-3.55, 3.1, 36.23], [-2.98, 0.89, 34.63], [-8.14, 6.61, 34.64], [-8.14, 3.11, 34.64], [-6.23, 4.86, 34.43], [-3.22, 2.87, 34.28], [-3.22, 6.84, 34.28], [-7.08, 0.89, 34.14], [-5.17, 7.08, 33.92], [-5.17, 2.64, 33.92], [-3.45, 4.86, 33.93], [-2.88, 7.07, 32.34], [-2.88, 2.64, 32.34], [-6.49, 4.86, 32.14], [-6.69, 0.88, 31.85], [-8.81, 4.86, 31.65], [-5.36, 2.87, 31.22], [-5.36, 6.84, 31.22], [-8.8, 0.88, 30.79], [-4.02, 4.91, 30.55], [-4.25, 0.84, 30.22], [-7.87, 6.59, 30.08], [-7.73, 3.07, 30.18], [-7.29, 0.85, 28.48], [-5.67, 6.56, 28.34], [-5.55, 3.13, 28.62], [-3.72, 4.84, 28.25], [-7.56, 2.92, 28.2], [-7.57, 6.9, 28.17], [-4.58, 0.98, 27.91], [-9.59, 7.08, 27.86], [-9.47, 2.53, 28.13], [-7.9, 4.81, 27.82], [-7.52, 6.91, 26.17], [-6.96, 2.68, 26.35], [-4.19, 5.27, 25.99], [-3.53, 0.97, 25.88], [-6.34, 4.91, 25.69], [-2.72, 7.01, 25.35], [-10.54, 3.08, 43.12], [-0.17, 0.69, 42.5], [-2.4, 4.68, 42.82], [-2.37, 1.25, 42.63], [-12.67, 6.75, 42.27], [-12.8, 2.72, 42.36], [-12.22, 0.84, 40.53], [-10.61, 6.5, 40.2], [-10.68, 3.16, 40.69], [-1.83, 4.95, 40.67], [-12.64, 2.84, 40.35], [-12.5, 6.76, 40.38], [-9.66, 0.86, 40.29], [-0.82, 7.27, 40.45], [-0.8, 2.52, 40.18], [-12.95, 4.81, 40.13], [-12.59, 6.99, 38.38], [-12.36, 2.67, 38.43], [-2.13, 4.81, 38.32], [-2.4, 0.88, 37.99], [-11.39, 4.86, 37.78], [-1.06, 2.87, 37.35], [-1.07, 6.84, 37.35], [-11.38, 0.88, 36.92], [-13.49, 4.86, 36.72], [-13.69, 0.89, 36.43], [-10.43, 6.61, 36.23], [-10.43, 3.1, 36.23], [-9.85, 0.89, 34.63], [-1.26, 6.61, 34.64], [-1.26, 3.11, 34.64], [-13.11, 4.86, 34.43], [-10.09, 2.87, 34.28], [-10.09, 6.84, 34.28], [-0.2, 0.89, 34.14], [-12.05, 7.08, 33.92], [-12.05, 2.64, 33.92], [-10.33, 4.86, 33.93], [-9.76, 7.07, 32.34], [-9.76, 2.64, 32.34], [-13.37, 4.86, 32.14], [-13.57, 0.88, 31.85], [-1.93, 4.86, 31.65], [-12.24, 2.87, 31.22], [-12.24, 6.84, 31.22], [-1.92, 0.88, 30.79], [-10.89, 4.85, 30.56], [-11.12, 0.87, 30.31], [-0.98, 6.59, 30.14], [-0.91, 3.08, 30.16], [-0.41, 0.86, 28.49], [-12.46, 6.64, 28.64], [-12.43, 3.07, 28.6], [-10.64, 4.76, 28.29], [-0.64, 2.88, 28.22], [-0.62, 6.83, 28.23], [-11.38, 0.93, 28.01], [-2.59, 7.01, 27.91], [-2.58, 2.66, 27.98], [-0.84, 4.82, 27.82], [-0.4, 6.94, 26.25], [-0.31, 2.59, 26.28], [-11.34, 5.15, 26.12], [-11.36, 0.54, 25.68], [-13.4, 4.76, 25.47], [-9.88, 6.81, 25.45]], "relaxed_positions_A": [[-6.87, 1.33, 7.28], [-9.16, 2.65, 7.95], [-11.45, 3.98, 8.91], [-9.17, 2.65, 10.76], [-11.46, 3.97, 11.69], [-6.88, 1.32, 12.63], [-11.46, 3.97, 14.5], [-6.88, 1.32, 15.44], [-9.17, 2.65, 16.37], [-6.88, 1.32, 18.25], [-9.17, 2.67, 19.11], [-11.43, 3.94, 20.08], [-9.19, 2.84, 21.93], [-9.09, 0.28, 22.74], [-7.03, 1.51, 24.9], [-9.16, 5.3, 7.28], [-11.46, 6.62, 7.95], [-13.75, 0.0, 8.91], [-11.46, 6.62, 10.76], [0.0, 7.94, 11.69], [-9.17, 5.29, 12.63], [0.0, 7.94, 14.5], [-9.17, 5.29, 15.44], [-11.46, 6.62, 16.37], [-9.17, 5.29, 18.25], [-11.49, 6.62, 19.19], [-13.73, 0.07, 20.12], [-11.27, 6.76, 21.99], [-11.51, 4.04, 22.83], [-11.23, 1.45, 24.09], [-2.29, 1.33, 7.28], [-4.58, 2.65, 7.95], [-6.87, 3.98, 8.91], [-4.59, 2.65, 10.76], [-6.88, 3.97, 11.69], [-2.29, 1.32, 12.63], [-6.88, 3.97, 14.5], [-2.29, 1.32, 15.44], [-4.58, 2.65, 16.37], [-2.29, 1.32, 18.25], [-4.56, 2.64, 19.23], [-6.86, 3.94, 20.07], [-4.45, 2.4, 22.22], [-4.78, 7.77, 22.88], [-2.33, 2.34, 26.05], [-4.58, 5.3, 7.28], [-6.87, 6.62, 7.95], [-9.16, 0.0, 8.91], [-6.88, 6.62, 10.76], [-9.17, 7.94, 11.69], [-4.58, 5.29, 12.63], [-9.17, 7.94, 14.5], [-4.58, 5.29, 15.44], [-6.88, 6.62, 16.37], [-4.58, 5.29, 18.25], [-6.9, 6.6, 19.14], [-9.15, 0.06, 20.04], [-7.08, 6.58, 21.99], [-6.84, 3.89, 22.82], [-4.55, 5.2, 22.46], [-11.46, 1.33, 7.28], [-13.75, 2.65, 7.95], [-2.29, 3.98, 8.91], [-0.0, 2.65, 10.76], [-2.29, 3.97, 11.69], [-11.46, 1.32, 12.63], [-2.29, 3.97, 14.5], [-11.46, 1.32, 15.44], [0.0, 2.65, 16.37], [-11.46, 1.32, 18.25], [-0.01, 2.68, 19.21], [-2.31, 3.94, 20.18], [-0.02, 2.49, 22.09], [-13.74, 7.84, 22.91], [-13.32, 0.65, 25.63], [-13.75, 5.3, 7.28], [-2.29, 6.62, 7.95], [-4.58, 0.0, 8.91], [-2.29, 6.62, 10.76], [-4.58, 7.94, 11.69], [0.0, 5.29, 12.63], [-4.58, 7.94, 14.5], [0.0, 5.29, 15.44], [-2.29, 6.62, 16.37], [0.0, 5.29, 18.25], [-2.27, 6.61, 19.2], [-4.68, 7.92, 20.14], [-2.36, 6.96, 21.91], [-2.15, 4.1, 23.02], [-13.73, 5.32, 21.78], [-3.67, 3.07, 43.18], [-7.05, 0.67, 42.56], [-9.28, 4.66, 42.88], [-9.25, 1.23, 42.69], [-5.8, 6.74, 42.33], [-5.92, 2.7, 42.42], [-5.34, 0.82, 40.59], [-3.74, 6.48, 40.26], [-3.8, 3.14, 40.75], [-8.71, 4.94, 40.73], [-5.76, 2.82, 40.41], [-5.62, 6.74, 40.44], [-2.78, 0.84, 40.35], [-7.7, 7.25, 40.51], [-7.68, 2.51, 40.24], [-6.07, 4.79, 40.19], [-5.72, 6.98, 38.44], [-5.48, 2.65, 38.49], [-9.01, 4.79, 38.38], [-9.28, 0.87, 38.05], [-4.51, 4.84, 37.84], [-7.94, 2.86, 37.41], [-7.95, 6.82, 37.41], [-4.5, 0.87, 36.98], [-6.61, 4.84, 36.77], [-6.82, 0.87, 36.49], [-3.55, 6.6, 36.29], [-3.55, 3.08, 36.29], [-2.98, 0.87, 34.69], [-8.14, 6.59, 34.7], [-8.14, 3.09, 34.7], [-6.23, 4.84, 34.49], [-3.22, 2.86, 34.34], [-3.22, 6.83, 34.34], [-7.08, 0.87, 34.2], [-5.17, 7.06, 33.98], [-5.17, 2.62, 33.98], [-3.46, 4.84, 33.99], [-2.88, 7.06, 32.4], [-2.88, 2.63, 32.4], [-6.49, 4.84, 32.2], [-6.7, 0.87, 31.91], [-8.81, 4.84, 31.71], [-5.36, 2.86, 31.28], [-5.36, 6.82, 31.28], [-8.8, 0.87, 30.85], [-4.02, 4.9, 30.6], [-4.25, 0.83, 30.27], [-7.86, 6.58, 30.13], [-7.7, 3.05, 30.24], [-7.28, 0.83, 28.53], [-5.67, 6.52, 28.33], [-5.55, 3.14, 28.63], [-3.67, 4.83, 28.32], [-7.57, 2.89, 28.27], [-7.58, 6.88, 28.22], [-4.58, 0.96, 27.96], [-9.58, 7.07, 27.9], [-9.47, 2.5, 28.23], [-7.92, 4.79, 27.89], [-7.52, 6.86, 26.2], [-6.98, 2.65, 26.4], [-4.12, 5.24, 26.04], [-3.55, 0.97, 25.92], [-6.3, 4.88, 25.83], [-2.71, 7.02, 25.41], [-10.54, 3.07, 43.18], [-0.17, 0.67, 42.56], [-2.41, 4.66, 42.88], [-2.37, 1.23, 42.69], [-12.67, 6.74, 42.33], [-12.8, 2.7, 42.42], [-12.22, 0.82, 40.59], [-10.62, 6.48, 40.26], [-10.68, 3.14, 40.75], [-1.83, 4.94, 40.73], [-12.64, 2.82, 40.41], [-12.5, 6.74, 40.44], [-9.66, 0.84, 40.35], [-0.82, 7.25, 40.51], [-0.8, 2.51, 40.24], [-12.95, 4.79, 40.19], [-12.59, 6.98, 38.44], [-12.36, 2.65, 38.49], [-2.14, 4.79, 38.38], [-2.4, 0.87, 38.05], [-11.39, 4.84, 37.84], [-1.07, 2.86, 37.41], [-1.07, 6.82, 37.41], [-11.38, 0.87, 36.98], [-13.49, 4.84, 36.77], [-13.69, 0.87, 36.49], [-10.43, 6.6, 36.29], [-10.43, 3.08, 36.29], [-9.85, 0.87, 34.69], [-1.26, 6.59, 34.7], [-1.26, 3.09, 34.7], [-13.11, 4.84, 34.49], [-10.1, 2.86, 34.34], [-10.09, 6.83, 34.34], [-0.2, 0.87, 34.2], [-12.05, 7.06, 33.98], [-12.05, 2.62, 33.98], [-10.33, 4.84, 33.99], [-9.76, 7.06, 32.4], [-9.76, 2.63, 32.4], [-13.37, 4.84, 32.2], [-13.57, 0.87, 31.91], [-1.93, 4.84, 31.71], [-12.24, 2.86, 31.28], [-12.24, 6.82, 31.28], [-1.92, 0.87, 30.85], [-10.89, 4.84, 30.62], [-11.13, 0.85, 30.37], [-0.99, 6.57, 30.19], [-0.9, 3.06, 30.22], [-0.39, 0.84, 28.55], [-12.46, 6.61, 28.67], [-12.43, 3.07, 28.63], [-10.62, 4.75, 28.34], [-0.64, 2.86, 28.28], [-0.61, 6.81, 28.29], [-11.39, 0.91, 28.06], [-2.59, 7.02, 27.95], [-2.57, 2.62, 28.04], [-0.87, 4.8, 27.87], [-0.39, 6.91, 26.29], [-0.31, 2.58, 26.32], [-11.32, 5.12, 26.16], [-11.33, 0.53, 25.72], [-13.38, 4.73, 25.53], [-9.87, 6.79, 25.47]], "largest_force_eV_per_A": 0.033}, "notes_on_the_results": {"known_limit": "An outer plane is only partly filled on La₃TaO₇(110) (which keeps La of a plane of La₂). Such a face's bare levels may be far from a real surface's, and so may the line-up where the crystals hardly bond. The comparison with measurements didn't count these among its partly filled polar planes. The crystals have begun to react or mix, which the values include, where atoms have lost at least half of their shortest bonds to their own crystal and are bonded to the other: 2 Li of Li₂Te (from Te to O). Our DFT code often warns that a k-mesh, which is shifted off Γ, lacks the crystal's symmetry. For 107 bulk crystals with that warning, the HSE06 gaps were within 0.1 eV of VASP's. Its effect on the slabs is untested.", "warnings": ["The joined cell has rearranged, moving an atom of Li in Li₂Te by 4.4 Å, and another search could end elsewhere."]}, "run_times": ["structure search with the learned potential PET-MAD and D3 (222 atoms): 849 s on 16 vCPUs (AMD EPYC).", "r²SCAN+rVV10 potentials and edges of a bulk crystal in our DFT code, 2 runs (3 to 22 atoms): 5 to 7 s each on 16 vCPUs (AMD EPYC).", "HSE06 band edges of a bulk crystal in our DFT code (3 atoms): 6 s on 16 vCPUs (Intel Xeon).", "HSE06 band edges of a bulk crystal in our DFT code (22 atoms): 7 s on 60 vCPUs (AMD EPYC).", "r²SCAN+rVV10 relaxation of a slab in our DFT code, 5 runs (90 to 222 atoms): 36 to 1,037 s each on 16 vCPUs (AMD EPYC, Intel Xeon).", "r²SCAN+rVV10 single point of a slab in our DFT code, 5 runs (90 to 222 atoms): 44 to 417 s each on 16 vCPUs (AMD EPYC, Intel Xeon)."]}